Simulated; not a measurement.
{"property": "nucleation of a metal on a surface: a small cluster, flat against heaped", "metal": "Fe", "atoms": 5, "substrate": "bare rutile TiO₂(110)", "series": ["Fe clusters on bare rutile TiO₂(110), by the number of atoms", "Clusters of 5 atoms on bare rutile TiO₂(110), by the metal", "Clusters of 5 Fe atoms, by the substrate"], "slab": "The slab was cut from the bulk crystal, with 3 trilayers, of which the lowest is held. Its back has split water, which stands in for the crystal below. Its cell has 126 atoms. Binding on this face swings with the number of layers. The slab's highest filled level lies in its lower half, about 0.3 eV inside the upper half's gap.", "method": "Plane-wave PAW DFT, with a dipole correction, a 2×2 k-mesh and 0.03 eV of Gaussian smearing, from which the energies are extrapolated to none. r²SCAN+rVV10 (cutoff 570 eV) chose the structures. PBEsol (510 eV) and rev-vdW-DF2 (510 eV) relaxed those again wherever they give a value, with no wider search. All are on r²SCAN+rVV10's lattice. In the DFT code each final energy had a search for lower electronic states with collinear spins, which doesn't try every magnetic order. There is no spin–orbit, zero-point or thermal term, and no vibrations were calculated. The free atom is in each method's lowest state, which needn't be the real atom's.", "search": "The learned potentials PET-MAD-S v1.6.0 and PET-OMat-S v1.0.0 (with D3) and a third one relaxed 490 random, grown and altered starts, and any that split or came within 4.3 Å of its periodic image was dropped. r²SCAN+rVV10 at 450 eV on a 1×1 k-mesh shifted off Γ began to relax 26 of their low structures, and went on with 8, of which 2 had the full settings. A potential also chose some of the relaxations' steps, but every structure here ends on DFT's own forces (at most 0.06 eV/Å, or 0.08 in the other relaxed methods).", "definitions": "A cluster is heaped if an atom sits on top of others, or stands over 1.2 Å above one and clearly further from the slab, so an upright one counts. Any other is called flat, and can be tilted, puckered or even three-dimensional. Either may be a saddle. One under which a bond of the slab has parted counts apart, as reacted. Reactions, alloying and defects weren't searched for. But for their difference, the energies are of the lower of flat and heaped, and a positive binding is a gain.", "known_errors": "This method missed our own marks against measurements. In r²SCAN+rVV10, dimers' binding on metals had a median error of 47% (0.09 eV; always guessing the measured median gives 34%), too strong in 6 of 14, with the right sign in 10 of 11 changes over 0.1 eV. Lone atoms' binding, nearly all on metals, had a median error of 26% (0.53 eV; always guessing the measured median gives 15%), too strong in 21 of 26, with the right sign in 48 of 62 changes over 0.1 eV. Whether the flat cluster of six is the lower gave the observed wetting in 50 of 59 pairs, and wrongly said 'wets' in 9 and 'does not wet' in 0, while guessing that metals alone are wetted gets 50. No nitride, silica or passivated face was among these. A search of twice the effort from another seed, on 25 random pairs of this sort, ended over 0.1 eV lower for 8 of 129 structures and as much higher for 1 (by at most 1.2 eV, or 11% of that one's binding against free atoms). It found 6 forms that the first hadn't, and missed 3. With a denser mesh (and a metal one layer thicker) or a wider sheet, the binding per atom of 12 clusters of four against free atoms moved by at most 0.09 eV (2%). Heaped less flat moved by at most 0.11 eV (10% of its mean size), but for one case whose new search missed the lowest heap, by 2.0 eV.", "doubts": ["Some of these results are doubtful; see the notes after them."], "energies_eV": {"heaped less flat, for the whole cluster (positive if flat is lower)": {"r²SCAN+rVV10": -0.53, "PBEsol": -0.54, "rev-vdW-DF2": -0.46}, "binding per atom, against lone adatoms": {"r²SCAN+rVV10": 0.59, "PBEsol": 0.55, "rev-vdW-DF2": 0.51}, "binding of the last atom, against a lone adatom": {"r²SCAN+rVV10": 0.98, "PBEsol": 0.7, "rev-vdW-DF2": 0.62}, "energy per atom over the bulk metal": {"r²SCAN+rVV10": 1.47, "PBEsol": 1.74, "rev-vdW-DF2": 1.63}, "binding per atom, against free atoms": {"r²SCAN+rVV10": 3.42, "PBEsol": 3.91, "rev-vdW-DF2": 3.4}, "binding against two clusters, of 3 and 2 atoms": {"r²SCAN+rVV10": 1.18, "PBEsol": 1.67, "rev-vdW-DF2": 1.42}}, "agreement_on_the_sign": {"heaped less flat, for the whole cluster (positive if flat is lower)": "all 3 methods agree", "binding per atom, against lone adatoms": "all 3 methods agree"}, "structures_in_r²SCAN+rVV10": {"surface_cell_ang": [[10.97, 0.0], [3.31, 10.46]], "flat": {"shape": "planar", "raised_atoms": 0, "distances_between_neighbours_ang": [2.42, 2.42, 2.49, 2.51, 2.61, 2.72, 2.92], "each_atom's_nearest_in_the_slab_ang": ["O 2.00, O 2.15, O 2.15", "O 2.08, O 2.16", "O 2.03, O 2.07", "O 2.09, O 2.19", "O 2.03, O 2.17"], "heights_over_the_clean_slab's_highest_atom_but_H_ang": [0.49, 0.63, 0.8, 0.71, 0.58], "largest_move_of_a_slab_atom_but_H_ang": 0.39, "bader_charge_e": 2.48, "atoms'_Hirshfeld_moments_muB": [3.2, 3.1, 3.4, 3.2, 3.2], "moment_of_the_cell_muB": 14.7, "work_function_eV": 4.06, "binding_within_the_cluster_lifted_off_and_frozen_eV": 8.01, "binding_of_that_frozen_cluster_to_the_slab_eV": 8.54, "distance_to_its_periodic_image_ang": 6.3, "atoms_from_its_middle_ang": ["Fe 1.17 2.24 -0.15", "Fe -0.63 0.49 -0.01", "Fe -2.65 -0.82 0.16", "Fe 2.03 -0.09 0.07", "Fe 0.08 -1.82 -0.06"], "nearest_slab_atoms_ang": ["O 1.28 2.14 -2.14", "O 0.37 -1.73 -2.06", "O -3.37 0.91 -0.60", "O -3.57 -1.49 -1.58", "O -1.12 0.37 -2.03", "O 2.84 0.12 -1.84", "O 1.36 4.33 -0.61", "O -0.91 2.54 -0.64", "O 0.25 -3.91 -0.62", "O 2.52 -2.13 -0.59", "Ti 0.84 0.21 -2.05", "Ti -1.57 -1.58 -1.98", "Ti 0.06 3.71 -1.98", "Ti 3.24 2.00 -2.05", "Ti 1.53 -3.36 -1.95", "Ti -2.34 1.94 -1.83", "Ti 3.91 -1.59 -1.72", "Ti -4.78 0.19 -1.77", "O 5.06 -0.64 -0.61", "O -2.10 -3.49 -1.77"]}, "heaped": {"shape": "three-dimensional", "raised_atoms": 1, "distances_between_neighbours_ang": [2.38, 2.39, 2.39, 2.39, 2.83, 2.83, 2.88, 2.88], "each_atom's_nearest_in_the_slab_ang": ["O 1.98, O 2.12, O 2.21", "O 1.98, O 2.12, O 2.21", "Ti 3.14, O 3.44, O 3.45", "O 1.98, O 2.12, O 2.20", "O 1.98, O 2.13, O 2.20"], "heights_over_the_clean_slab's_highest_atom_but_H_ang": [0.55, 0.55, 1.82, 0.55, 0.55], "largest_move_of_a_slab_atom_but_H_ang": 0.33, "bader_charge_e": 2.46, "atoms'_Hirshfeld_moments_muB": [3.2, 3.2, 3.3, 3.2, 3.2], "moment_of_the_cell_muB": 14.3, "work_function_eV": 3.83, "binding_within_the_cluster_lifted_off_and_frozen_eV": 8.69, "binding_of_that_frozen_cluster_to_the_slab_eV": 8.39, "distance_to_its_periodic_image_ang": 7.0, "atoms_from_its_middle_ang": ["Fe 1.99 -0.32 -0.26", "Fe 0.29 2.00 -0.25", "Fe 0.00 0.00 1.01", "Fe -0.29 -2.00 -0.25", "Fe -1.99 0.33 -0.25"], "nearest_slab_atoms_ang": ["O -1.96 0.16 -2.23", "O 0.45 1.93 -2.23", "O 1.97 -0.15 -2.23", "O -0.44 -1.92 -2.23", "O -1.72 2.35 -0.82", "O 1.72 -2.35 -0.82", "O -0.52 -4.13 -0.78", "O -4.09 0.75 -0.78", "O 4.10 -0.74 -0.78", "O 0.53 4.14 -0.78", "Ti 3.17 -1.79 -2.13", "Ti 0.76 -3.55 -2.13", "Ti -3.16 1.80 -2.12", "Ti -0.74 3.56 -2.13", "Ti 0.00 0.00 -2.12", "Ti -2.41 -1.76 -2.11", "Ti 2.42 1.77 -2.11"]}}, "lone_adatom": {"binding_against_the_free_atom_eV": {"r²SCAN+rVV10": 2.83, "PBEsol": 3.36, "rev-vdW-DF2": 2.89}, "in_r²SCAN+rVV10": {"each_atom's_nearest_in_the_slab_ang": ["O 1.81, O 1.81"], "heights_over_the_clean_slab's_highest_atom_but_H_ang": [0.96], "largest_move_of_a_slab_atom_but_H_ang": 0.32, "bader_charge_e": 1.03, "atoms'_Hirshfeld_moments_muB": [3.1], "moment_of_the_cell_muB": 2.5, "work_function_eV": 4.22}}, "free_atom's_unpaired_electrons": {"r²SCAN+rVV10": 4.0, "PBEsol": 4.0, "rev-vdW-DF2": 4.0, "HSE06+D3(BJ)": 4.0}, "bulk_metal_cohesive_energy_eV": {"r²SCAN+rVV10": 4.88, "PBEsol": 5.66, "rev-vdW-DF2": 5.03}, "clean_slab_in_r²SCAN+rVV10": {"band_edges_from_the_vacuum_on_a_2x2_mesh_through_Gamma_eV": [-7.53, -5.3]}, "other_runs": "Those of the lone adatom, the clean slab and the other references are in this pair's record of two atoms, and each smaller cluster's in its own.", "notes_on_the_results": {"doubts": ["The program questioned the state or energy of the lone adatom in HSE06+D3(BJ) (changed_filling, excitonic_instability), the flat cluster of 4 in HSE06+D3(BJ) (dispersion_reference_change, excitonic_instability) and the heaped cluster of 4 in HSE06+D3(BJ) (excitonic_instability)."]}, "run_times": ["relaxations with a learned potential, and not DFT, 5 runs (131 atoms): 2 to 45 s each on one shared H100.", "search for a cluster's structures on the learned potential PET-MAD-S v1.6.0 (131 atoms): 1,563 s on 8 vCPUs (AMD EPYC).", "search for a cluster's structures on the learned potential PET-OMat-S v1.0.0 (131 atoms): 575 s on 8 vCPUs (AMD EPYC).", "r²SCAN+rVV10 points of a first look at a cluster, in the DFT code, 10 runs (131 atoms): 13 to 19 s each on one H100.", "r²SCAN+rVV10 points of a first look at a cluster (first steps chosen on PET-OMat-S v1.0.0, corrected to them), in the DFT code, 6 runs (131 atoms): 24 to 35 s each on one H100.", "r²SCAN+rVV10 points of a first look at a cluster (first steps chosen on PET-MAD-S v1.6.0, corrected to them), in the DFT code, 10 runs (131 atoms): 21 to 33 s each on one H100.", "r²SCAN+rVV10 points that relax a cluster, in the DFT code, 4 runs (131 atoms): 19 to 28 s each on one H100.", "r²SCAN+rVV10 points that relax a cluster (first steps chosen on PET-OMat-S v1.0.0, corrected to them), in the DFT code (131 atoms): 54 s on one H100.", "r²SCAN+rVV10 points that relax a cluster (first steps chosen on PET-MAD-S v1.6.0, corrected to them), in the DFT code, 3 runs (131 atoms): 45 to 54 s each on one H100.", "r²SCAN+rVV10 points that relax a cluster, with the search for lower states, in the DFT code (131 atoms): 122 s on one H100.", "r²SCAN+rVV10 points that relax a cluster, with the search for lower states (first steps chosen on PET-OMat-S v1.0.0, corrected to them), in the DFT code (131 atoms): 84 s on one H100.", "PBEsol points that relax a cluster, with the search for lower states, in the DFT code (131 atoms): 79 s on one H100.", "rev-vdW-DF2 points that relax a cluster, with the search for lower states, in the DFT code (131 atoms): 105 s on one H100.", "r²SCAN+rVV10 single points of a cluster lifted off its slab, with the search for lower states, in the DFT code, 2 runs (5 atoms): 35 to 38 s each on one H100.", "PBEsol points that relax a cluster, with the search for lower states (first steps chosen on PET-OMat-S v1.0.0, corrected to them), in the DFT code (131 atoms): 121 s on one H100.", "rev-vdW-DF2 points that relax a cluster, with the search for lower states (first steps chosen on PET-OMat-S v1.0.0, corrected to them), in the DFT code (131 atoms): 77 s on one H100."]}